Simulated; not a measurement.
{"formula": "Na4PbGe2Se6", "space_group": "C2", "property": "orbital make-up of the electronic states", "method": {"name": "r²SCAN+rVV10, with Löwdin's projections of the states", "program": "our DFT code", "known_error": "In our tests on 61 crystals, our DFT code and VASP agreed within 0.05 eV on a centre and 1 point on a share nine times in ten, but another choice of orbitals often changes a share by 10 to 60% of itself, and typically moves a centre by 0.1 eV, or by 0.3 for an early metal's d and 0.7 for a metal's p."}, "notes": ["Our DFT code projects the states on free atoms' orbitals, made orthogonal by Löwdin's method, and our own script averages over energy, so counts and shares are approximate.", "A shell's centre is the mean energy of the middle 80% of its filled states, over all its element's atoms, and its marks are the means around their 10% and 90% points. Its count includes its share of the bonds, so a formally empty shell has one too.", "Energies are from the valence-band top, and states are counted down to −17 eV. A shell may have gaps between its marks, so its centre is a mean and needn't be a level. Weight in a distant band can pull a mark far out, and the centre too.", "The shares of the highest filled and the lowest empty state are means over any states that are degenerate with them. Those within 0.3 eV can differ, since a flatter band nearby can outweigh that state.", "The rest of the states lies in shells that aren't named, such as most elements' outer s, or in no orbital, as between the atoms. Most metals' empty p shells aren't projected on, so their neighbours' counts and shares take in part of that weight.", "These states are calculated without spin–orbit coupling, which would split Pb 6p and Se 4p.", "The remaining notes are on the crystal's structure and ground state.", "With spin–orbit coupling a gap in r²SCAN+rVV10 is usually too narrow, so it needn't be nearer the real one than the gap without."], "caution": "The crystal's structure or ground state is in some doubt; see the notes after the results.", "values": {"filled_shells": {"Pb 6s": {"electrons_per_atom": 2.0, "centre_eV": -6.98, "lower_mark_eV": -8.8, "upper_mark_eV": -1.1}, "Pb 6p": {"electrons_per_atom": 1.6, "centre_eV": null, "lower_mark_eV": null, "upper_mark_eV": -1.6}, "Ge 4s": {"electrons_per_atom": 1.3, "centre_eV": -9.34, "lower_mark_eV": -13.7, "upper_mark_eV": -5.6}, "Ge 4p": {"electrons_per_atom": 2.4, "centre_eV": null, "lower_mark_eV": null, "upper_mark_eV": -2.0}, "Se 4p": {"electrons_per_atom": 4.8, "centre_eV": -2.03, "lower_mark_eV": -4.6, "upper_mark_eV": -0.7}}, "shares_within_0.3_eV_of_the_valence_band_top_percent": {"Se 4p": 81, "Pb 6s": 11, "Ge 4p": 3, "Ge 4s": 2, "the rest": 3}, "shares_within_0.3_eV_of_the_conduction_band_bottom_percent": {"Se 4p": 43, "Ge 4s": 25, "Pb 6p": 11, "Ge 4p": 2, "the rest": 19}, "shares_of_the_highest_filled_state_percent": {"Se 4p": 82, "Pb 6s": 10, "Ge 4s": 4, "Ge 4p": 2, "the rest": 2}, "shares_of_the_lowest_empty_state_percent": {"Se 4p": 33, "Ge 4s": 24, "Pb 6p": 13, "the rest": 30}}, "structure": {"cell": {"a": 7.087, "b": 12.241, "c": 7.946, "beta": 107.24}, "sites": [["Na", "2a", 0, 0, 0], ["Na", "2a", 0, 0.3218, 0], ["Na", "2a", 0, 0.6523, 0], ["Na", "2b", 0, 0.4906, 0.5], ["Pb", "2b", 0, 0.1593, 0.5], ["Ge", "4c", 0.0517, 0.8251, 0.6593], ["Se", "4c", 0.234, 0.8268, 0.2469], ["Se", "4c", 0.2386, 0.6642, 0.7503], ["Se", "4c", 0.2457, 0.983, 0.7525]], "relaxed_in": "r²SCAN+rVV10", "starting_structure": "a guess, made by putting other elements into another crystal's structure, and relaxing or resizing it with learned potentials"}, "ground_state": {"method": "r²SCAN+rVV10", "program": "our DFT code", "energy_above_hull_meV_per_atom": 0, "magnetic_order": "none"}, "notes_on_the_results": {"notes": ["Part of Pb 6p lies far down, among the s bands, which pull its lower mark down to −10.9 eV, and can pull its centre too, which comes out at −3.26 eV, so neither is given as a value.", "Part of Ge 4p lies far down, among the s bands, which pull its lower mark down to −12.5 eV, and can pull its centre too, which comes out at −5.11 eV, so neither is given as a value.", "The remaining notes are on the crystal's structure and ground state.", "Spin–orbit coupling narrows the gap in r²SCAN+rVV10 little, if at all. In our tests on such compounds of Pb, Bi or Po, that gap was typically 20 to 30% narrower than HSE06's, which may itself be too wide."]}, "run_times": {"this_property": ["Our DFT code, r²SCAN+rVV10 single point with density of states (13 atoms, 100 k-points, 800-point k-mesh for the density of states): 3.2 min on 16 vCPUs (Intel Xeon)."]}}